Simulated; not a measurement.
{"property": "how strain changes a point defect's energies", "host": "zinc-blende ZnSe", "formula": "ZnSe", "defect": "an interstitial H paired with an interstitial H", "symbol": "H_i–H_i", "method": "Plane-wave PAW DFT, in a supercell of 256 sites with one k-point away from Γ, Gaussian smearing of 0.01 eV and no symmetry, at 0 K and without vibrations, dispersion or spin–orbit coupling. Each charge starts from its own lowest site, structure and spin, which a search of many sites, rebonded shapes and random moves had found in r²SCAN and HSE06, without strain and with an older build. HSE06 relaxed the atoms to 0.005 eV/Å without strain, and to 0.01 at each strain of the series. DD-r²SCAN and r²SCAN each moved the atoms again, without strain. Each method has its own lattice and elastic constants, and its cutoff's middle is 510 eV in HSE06, 570 eV in DD-r²SCAN and 570 eV in r²SCAN. DD-r²SCAN is a dielectric-dependent global hybrid on r²SCAN, whose 15.6% of exact exchange is the inverse of r²SCAN's optical permittivity. G₀W₀ gives only the slope of the host's gap, on r²SCAN's orbitals and lattice and among 6×6×6 k-points. Each relaxed cell was searched for lower electronic states. A strained one starts from the unstrained structure and magnetic order, so another form may come lower under strain. Dipoles come from the stress less the perfect supercell's, averaged over the defect's own symmetry. Charged formation energies have Kumagai and Oba's correction, with r²SCAN's static permittivity and its slope in the strain. Their dipoles take the band edge's own slope, in place of the program's estimated offset.", "known_error": "Against measurements, and as a share of their mean size, HSE06 missed the volumes of 12 dopants in Si, Ge, GaAs and diamond by 20% on average, the pressure shifts of 16 levels in Si, Ge, GaAs and InP by 19%, and the traceless dipoles of 6 defects in Si and diamond by 26%, with every clear sign right. Most of those levels' shifts are largely the band's own. No other host was checked, and so no oxide or nitride.", "definitions": "Strain and stress are positive in tension. The conventional cell's a lies along x and its b in the plane of x and y, and tensors are listed as xx, yy, zz, yz, xz and xy. The elastic dipole is minus the formation energy's slope in the strain, with the atoms' chemical potentials fixed. The relaxation volume is that energy's slope in the pressure, where 1 Å³ is 6.24 meV/GPa. It's the crystal's change of volume at a fixed number of sites. An atom's listed neighbours are only its nearest, and may leave out bonds that are over about a tenth longer. A charged defect's values depend on where its electrons go, and have the Fermi level tied to the valence band's top unless they name the conduction band. Where a strain splits either edge, dipoles and slopes take its mean, while the series takes the highest valence state and the lowest conduction one. Under biaxial strain the crystal is a film on the named plane with a free face, and under uniaxial stress a bar along the named direction with free sides, both by linear elasticity. Slopes are for the printed orientation under each equivalent plane or direction. The series takes at each sign the one that lowers the energy most, as if the defect could turn. Each charge is oriented and turned by itself, so the difference of two charges' printed slopes needn't be a level's.", "notes": ["At the charge +2: In the search this pair lay above its separated parts at every Fermi level, so it isn't bound, and would last only while they can't move."], "host_crystal": {"space_group": "F-43m", "a_b_c_Å": {"HSE06": [5.701, 5.701, 5.701], "DD-r²SCAN": [5.664, 5.664, 5.664], "r²SCAN": [5.667, 5.667, 5.667]}, "volume_per_atom_Å3": {"HSE06": 23.16, "DD-r²SCAN": 22.71, "r²SCAN": 22.74}, "bulk_modulus_GPa": {"HSE06": 62, "DD-r²SCAN": 67, "r²SCAN": 65}, "elastic_constants_in_HSE06_GPa": {"C11": 87, "C12": 50, "C44": 40}, "band_gap_eV": {"HSE06": 2.34, "DD-r²SCAN": 2.82, "r²SCAN": 1.88}, "gap_under_pressure_meV_per_GPa": {"HSE06": 72.2, "DD-r²SCAN": 69.9, "r²SCAN": 65.7, "G₀W₀": 77.5}, "dipole_to_add_per_unit_charge_for_the_conduction_band_in_HSE06_eV": [4.5, 4.5, 4.5, 0.0, 0.0, 0.0]}, "states": [{"charge": 2, "net_spin_μB": 0, "structure_in_HSE06": {"point_group_within_0.04_Å": "1", "in_words": "One H lies between the sites, with 1 Se at 1.47 Å. A second has the same distances. The host's other largest moves are Zn by 0.83 Å, Zn by 0.75 Å, Se by 0.39 Å and Se by 0.38 Å.", "nearest_atoms_Å": ["H -0.40 -1.43 0.69", "H 0.40 1.43 -0.69", "Se 0.12 -0.56 1.76", "Se -0.37 2.33 -1.56", "Zn 1.97 0.39 0.47", "Zn -2.03 -2.58 -0.32"]}, "Bader_charges_and_volumes_in_HSE06": "H -0.12 e and 7.4 Å³; H -0.10 e and 7.1 Å³; the perfect host's Se -0.86 e and 31.6 Å³; the perfect host's Zn +0.86 e and 14.7 Å³", "elastic_dipole_eV": {"HSE06": [14.1, 12.7, 12.6, -0.3, 2.1, 0.2], "DD-r²SCAN": [14.5, 13.0, 13.0, -0.3, 2.0, 0.2], "r²SCAN": [14.1, 12.9, 12.8, -0.3, 1.8, 0.2]}, "relaxation_volume_Å3": {"HSE06": 33.8, "DD-r²SCAN": 32.3, "r²SCAN": 32.5}, "relaxation_volume_with_the_Fermi_level_at_the_conduction_band_Å3": {"HSE06": 57.0, "DD-r²SCAN": 54.7, "r²SCAN": 53.5}, "slopes_of_the_formation_energy": {"meV_per_%_of_biaxial_strain": {"(0 0 1)": {"HSE06": -123, "DD-r²SCAN": -122, "r²SCAN": -119}, "(0 1 0)": {"HSE06": -121, "DD-r²SCAN": -121, "r²SCAN": -117}, "(1 0 0)": {"HSE06": -90, "DD-r²SCAN": -90, "r²SCAN": -92}}, "meV_per_%_of_strain_under_uniaxial_stress": {"[1 1 0]": {"HSE06": -64, "DD-r²SCAN": -64, "r²SCAN": -62}, "[1 -1 0]": {"HSE06": -59, "DD-r²SCAN": -60, "r²SCAN": -58}, "[1 0 -1]": {"HSE06": -40, "DD-r²SCAN": -42, "r²SCAN": -42}, "[0 1 1]": {"HSE06": -42, "DD-r²SCAN": -42, "r²SCAN": -43}, "[0 1 -1]": {"HSE06": -49, "DD-r²SCAN": -49, "r²SCAN": -50}, "[1 0 1]": {"HSE06": -81, "DD-r²SCAN": -80, "r²SCAN": -77}}}}, {"charge": 0, "net_spin_μB": 0, "structure_in_HSE06": {"point_group_within_0.04_Å": "-42m", "in_words": "One H lies between the sites, with 1 H at 0.75 Å, 2 Zn at 2.33 Å, 1 Se at 2.50 Å and 2 Zn at 2.75 Å. A second has the same distances.", "nearest_atoms_Å": ["H 0.00 -0.37 0.00", "H 0.00 0.37 0.00", "Zn 1.46 1.44 1.46", "Zn 1.46 -1.44 -1.46", "Zn -1.46 1.44 -1.46", "Zn -1.46 -1.44 1.46", "Se 0.00 -2.87 0.00", "Se 0.00 2.87 0.00"]}, "Bader_charges_and_volumes_in_HSE06": "H -0.04 e and 4.5 Å³; H -0.04 e and 4.5 Å³", "elastic_dipole_eV": {"HSE06": [2.7, 2.2, 2.7, 0.0, 0.0, 0.0], "DD-r²SCAN": [2.9, 2.4, 2.9, 0.0, 0.0, 0.0], "r²SCAN": [2.9, 2.4, 2.9, 0.0, 0.0, 0.0]}, "relaxation_volume_Å3": {"HSE06": 6.5, "DD-r²SCAN": 6.6, "r²SCAN": 6.7}, "slopes_of_the_formation_energy": {"meV_per_%_of_biaxial_strain": {"(0 0 1), (1 0 0)": {"HSE06": -18, "DD-r²SCAN": -19, "r²SCAN": -19}, "(0 1 0)": {"HSE06": -28, "DD-r²SCAN": -29, "r²SCAN": -29}}, "meV_per_%_of_strain_under_uniaxial_stress": {"[1 1 0], [1 -1 0], [0 1 1], [0 1 -1]": {"HSE06": -9, "DD-r²SCAN": -10, "r²SCAN": -10}, "[1 0 -1], [1 0 1]": {"HSE06": -14, "DD-r²SCAN": -15, "r²SCAN": -15}}}}], "levels": [{"transition": "(+2/0)", "notes": ["In r²SCAN it lies outside the gap."], "above_the_valence_band_eV": {"HSE06": 0.27, "DD-r²SCAN": 0.29, "r²SCAN": -0.19}, "growth_of_its_distance_from_the_valence_band_meV_per_GPa": {"HSE06": -85, "DD-r²SCAN": -80, "r²SCAN": -80}, "growth_of_its_distance_from_the_conduction_band_meV_per_GPa": {"HSE06": 158, "DD-r²SCAN": 150, "r²SCAN": 146}}], "agreement_of_the_methods": "Each of the defect's volumes and slopes has 3 methods. Of the 18 that aren't close to zero, they agree on every sign, and their range is a median 3% of the largest size. They agree on the order of the charges' volumes.", "series_in_HSE06": {"hydrostatic_pressure": {"volume_change_%": [-1.5, 0.0, 1.5], "pressure_GPa": [0.97, 0.0, -0.9], "band_gap_eV": [2.406, 2.338, 2.271], "charge_+2": {"change_in_formation_energy_meV": [198, 0, -196], "the_same_at_the_conduction_band_meV": [334, 0, -330], "mean_distance_from_H_to_its_1_nearest_Se_Å": [1.469, 1.47, 1.47]}, "charge_0": {"change_in_formation_energy_meV": [38, 0, -37], "mean_distance_from_H_to_its_1_nearest_H_Å": [0.745, 0.746, 0.746]}, "(+2/0)_above_the_valence_band_eV": [0.19, 0.27, 0.35]}, "biaxial_strain_on_(0 0 1)_unless_another_is_named": {"strain_%": [-2.0, -1.0, 0.0, 1.0, 2.0], "stress_GPa": [-1.69, -0.82, 0.0, 0.77, 1.49], "volume_change_per_unit_strain": 0.85, "band_gap_eV": [2.35, 2.347, 2.338, 2.248, 2.16], "rise_of_the_valence_top_beyond_its_mean_slope_meV": [60, 28, 0, 51, 98], "what_spin–orbit_coupling_would_add_to_that_rise_meV": [1, 0, 0, -23, -39], "charge_+2": {"plane": ["(1 0 0)", "(1 0 0)", null, "(0 0 1)", "(0 0 1)"], "change_in_formation_energy_meV": [271, 140, 0, -25, -68], "the_same_at_the_conduction_band_meV": [295, 157, 0, -206, -424], "mean_distance_from_H_to_its_1_nearest_Se_Å": [1.473, 1.47, 1.47, 1.47, 1.47]}, "charge_0": {"plane": ["(0 0 1)", "(0 0 1)", null, "(0 1 0)", "(0 1 0)"], "change_in_formation_energy_meV": [46, 20, 0, -26, -46], "mean_distance_from_H_to_its_1_nearest_H_Å": [0.745, 0.746, 0.746, 0.746, 0.747]}, "(+2/0)_above_the_valence_band_eV": [0.157, 0.211, 0.27, 0.27, 0.281]}, "uniaxial_stress_along_[1 1 0]_unless_another_is_named": {"strain_%": [-1.0, 0.0, 1.0], "stress_GPa": [-0.81, 0.0, 0.78], "volume_change_per_unit_strain": 0.43, "band_gap_eV": [2.311, 2.338, 2.292], "rise_of_the_valence_top_beyond_its_mean_slope_meV": [45, 0, 26], "what_spin–orbit_coupling_would_add_to_that_rise_meV": [-19, 0, -5], "charge_+2": {"direction": ["[1 0 -1]", null, "[1 0 1]"], "change_in_formation_energy_meV": [129, 0, -35], "the_same_at_the_conduction_band_meV": [75, 0, -127], "mean_distance_from_H_to_its_1_nearest_Se_Å": [1.469, 1.47, 1.47]}, "charge_0": {"direction": ["[1 1 0]", null, "[1 0 -1]"], "change_in_formation_energy_meV": [9, 0, -14], "mean_distance_from_H_to_its_1_nearest_H_Å": [0.745, 0.746, 0.746]}, "(+2/0)_above_the_valence_band_eV": [0.21, 0.27, 0.281]}}, "run_times": ["HSE06 relaxation and search for lower states of the perfect supercell, in the DFT code (256 atoms): 128 s on one H200.", "HSE06 relaxation and search for lower states, in the DFT code, 2 runs (258 atoms): 124 to 133 s each on one H200.", "HSE06 relaxations and searches for lower states under strain of the perfect supercell, in the DFT code, 7 runs (256 atoms): 233 to 467 s each on one H200.", "HSE06 relaxations and searches for lower states under strain, in the DFT code, 2 runs (258 atoms): 978 to 992 s each on one H200.", "DD-r²SCAN relaxation and search for lower states of the perfect supercell, in the DFT code (256 atoms): 177 s on one H200.", "DD-r²SCAN relaxation and search for lower states, in the DFT code, 2 runs (258 atoms): 183 to 190 s each on one H200.", "r²SCAN relaxation and search for lower states of the perfect supercell, in the DFT code (256 atoms): 510 s on 32 vCPUs (Intel Xeon).", "r²SCAN relaxation and search for lower states, in the DFT code, 2 runs (258 atoms): 450 to 506 s each on 32 vCPUs (AMD EPYC, Intel Xeon)."]}